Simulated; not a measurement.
{"material": "Fm-3m VN(100) on F-43m CdTe(100)", "family": "metals on semiconductors and insulators", "design": {"substrate": "CdTe", "film": "VN", "fit": 1}, "method": "One abrupt interface between two stoichiometric slabs in vacuum, at 0 K, with the film strained to the substrate. Indices are on the axes of each space group's standard setting. Each crystal was relaxed beforehand in r²SCAN+rVV10 in VASP. The learned potential PET-MAD ranked its faces and endings, and with D3 chose the arrangement, and but for magnetic metals and some other magnets set the film's thinning and inner displacements and each slab's far face, which DFT holds as they are. r²SCAN+rVV10 in our DFT code (PAW, 480 eV, dipole correction) relaxed up to 6 Å on each side of the interface, and the same atoms of each slab alone, for up to three pairs of endings. The values are those of the pair with the highest work of separation less the cost of its two cuts, which is the potential's less what the bare slabs gain in DFT. Band edges are those of the unstrained bulk crystals in HSE06, plus any spin–orbit shift from r²SCAN in VASP, lined up by the atoms' potentials in each slab's middle, and followed to the interface along any field there.", "check_against_measurements": {"summary": "The barriers were compared with published measurements on 249 pairs, whatever face was measured and with a pair's two barriers related by its measured gap, and were 0.45 eV off for electrons and 0.53 for holes (root mean square), with the largest misses on wide gaps. Their differences between two substrates under one metal beat predicting none, though for electrons only narrowly without the gaps of over 5 eV, but those between two metals on one substrate didn't: they were 0.44 eV off against 0.38, though 70% of those measured at 0.2 eV or more had the right sign. The works were compared with those of 62 pairs, mostly from liquid drops on ceramics or glass and then raised by 28% (the median by which the solid metals' calculated surface energies exceed their liquids' measured surface tensions), and were 0.76 J/m² too high on average, most of all on nitrides, SiC and diamond, and their differences were worse than predicting none (1.04 against 0.54 J/m²). The dipole is unchecked. Where two metals' barriers were calculated to differ by 0.65 eV or more, the measured difference was typically a third of that, so a ranking of metals is the calculation's, and may not hold in real contacts. The 25 electron barriers that were calculated at 0.6 eV or less, with 1.5 eV or more for holes, were 0.5 eV too low on average. About a fifth of the library was added after this comparison: most of its magnets, ordered alloys and semimetals, every crystal of over 24 atoms, and those with Pr, Nd or a noble gas. Eleven electron barriers with those metals, seven of them Cr's, were then 0.77 eV off, or 0.43 without Cr on BN, which was 2.2 eV too low. Three more were stopped unfinished.", "properties": {"electron barrier": {"bar": "missed, with an error in a change of substrate of 0.63 eV, against a bar of 0.40 and 1.31 for predicting no change", "least_change_taken_as_resolved": "0.65 eV"}, "hole barrier": {"bar": "missed, with an error in a change of substrate of 0.80 eV, against a bar of 0.40 and 1.71 for predicting no change", "least_change_taken_as_resolved": "0.8 eV"}}, "failed": {"a barrier's change between two metals on one substrate": "an error of 0.44 eV, against a bar of 0.40 and 0.38 for predicting no change", "work of separation": "an error in a change of 1.04 J/m², against a bar of 0.45 and 0.54 for predicting no change"}}, "known_limit": "Against measurements of liquid metals on crystals with a gap, this method's works of separation did worse than predicting no change. They are those of ideal, clean faces, and can be many times the measured ones, above all on diamond, SiC and nitrides. Our DFT code often warns that a k-mesh, which is shifted off Γ, lacks the crystal's symmetry. For 107 bulk crystals with that warning, the HSE06 gaps were within 0.1 eV of VASP's. Its effect on the slabs is untested.", "warnings": ["CdTe's bare levels, and so the dipole, are those of its partly filled plane, and may be far from a real surface's.", "Nothing tests whether the two crystals would react, or whether this interface could be grown. Other faces, endings or oxygen contents can give very different values."], "caution": "Some of these results are doubtful; see the notes after them.", "substrate": {"formula": "CdTe", "space_group": "F-43m", "lattice_lengths_A": [6.527, 6.527, 6.527], "face": "(100)", "cells_in_the_ending": 2, "outer_planes_before_relaxing": "Cd, Te₂ at 1.6 Å", "hse06_gap_eV": 1.29, "r2scan_rvv10_gap_without_spin_orbit_coupling_eV": 1.17, "spin_orbit_coupling_included": true, "bare_ionisation_energy_eV": 5.31, "bare_electron_affinity_eV": 4.01}, "film": {"formula": "VN", "space_group": "Fm-3m", "lattice_lengths_A": [4.099, 4.099, 4.099], "face": "(100)", "cells_in_the_ending": 1, "outer_planes_before_relaxing": "VN, VN at 2.0 Å", "note": "The lattice lengths are the unstrained crystal's, and the bare levels the strained film's.", "bare_work_function_eV": 3.67}, "fit": "5 cells of VN(100) on 2 of CdTe(100), with [031] along [001], in 42.6 Å² and 88 atoms; the film is strained by +0.7% and +0.7% in the plane and −0.1% along its normal", "values": {"electron_barrier_eV": 0.1, "hole_barrier_eV": 1.19, "work_of_separation_J_per_m2": 0.57, "shortest_distance_across_A": 2.63, "interface_dipole_eV": -0.45}, "standard_errors": {"electron_barrier_eV": 0.2, "hole_barrier_eV": 0.2, "interface_dipole_eV": 0.2}, "definitions": {"electron_barrier_eV": "The substrate's conduction edge less the Fermi level.", "hole_barrier_eV": "The Fermi level less the substrate's valence edge.", "work_of_separation_J_per_m2": "The energy to part the interface into two relaxed slabs, with the film still strained.", "shortest_distance_across_A": "The shortest distance between an atom of the substrate and one of the film.", "interface_dipole_eV": "How far joining raises the film's levels against the substrate's, from where a common vacuum level puts them.", "standard_errors": "Rough allowances for tied endings, a field in a slab, charge in r²SCAN's bands or a semimetal's gap on the k-mesh. They aren't statistical, and leave out the method's own error."}, "search": ["the learned potential PET-MAD, with D3's dispersion, relaxed 32 placings of 2 pairs of endings, and has a work of separation of 0.70 J/m² for this one", "CdTe(100) is made neutral by a partly filled outer plane, and ends, before relaxing and in 2 cells of its face, in Cd, Te₂ at 1.6 Å", "VN ends, before relaxing and in one cell of its face, in VN, VN at 2.0 Å"], "other_endings": ["in the same DFT with CdTe ending in Te, Cd₂ at 1.6 Å, which ranks 0.47 J/m² behind: electron barrier −0.34 eV, hole barrier 1.63 eV, dipole −0.95 eV and work of separation 0.34 J/m² (its joined cell's furthest atom, of Te, moved 0.82 Å; less sure, for charge in r²SCAN's own bands and a negative barrier)"], "bonding": "shortest distance across 2.63 Å (N–Cd, the film's atom first); contacts within 1.17 times their covalent radii and 0.7 Å of both atoms' shortest: V–Te 4.7 per nm² at 3.04–3.11 Å, V–Cd 4.7 per nm² at 3.05–3.06 Å", "structure": {"cell_A": [[4.615, 4.615, 0.0], [-4.615, 4.615, 0.0], [0.0, 0.0, 46.08]], "symbols": "Cd Te Te Cd Cd Te Te Cd Cd Te Te Cd Cd Te Te Cd Cd Te Te Cd Cd Te Te Cd Cd Te Te Cd V N V N V N V N V N V N V N V N V N V N V N V N V N V N V N V N V N V N V N V N V N V N V N V N V N V N V N V N V N V N", "substrate_atoms": 28, "positions_from_the_learned_potential_A": [[-2.31, 6.92, 6.58], [-0.32, 2.31, 6.61], [0.32, 6.92, 6.61], [0.0, 0.0, 8.29], [0.0, 4.62, 8.29], [2.31, 4.6, 9.94], [-2.31, 4.63, 9.94], [-2.31, 6.92, 11.56], [-2.31, 2.31, 11.56], [0.0, 2.31, 13.2], [-0.0, 6.92, 13.2], [-4.62, 4.62, 14.83], [0.0, 4.62, 14.83], [2.31, 4.62, 16.46], [-2.31, 4.62, 16.46], [-2.31, 6.92, 18.09], [-2.31, 2.31, 18.09], [-0.0, 2.31, 19.72], [-0.0, 6.92, 19.72], [-4.62, 4.62, 21.35], [0.0, 4.62, 21.35], [2.28, 4.67, 23.01], [-2.28, 4.54, 23.0], [-2.32, 6.91, 24.47], [2.31, 6.91, 24.73], [0.1, 1.96, 26.26], [-0.12, 7.32, 26.25], [0.03, 4.65, 26.75], [-0.28, 3.0, 39.26], [1.57, 3.92, 39.5], [-1.2, 4.85, 37.46], [-0.28, 3.0, 37.36], [-0.28, 3.0, 35.33], [-1.21, 4.84, 35.33], [-1.46, 4.97, 33.4], [-0.49, 3.09, 33.3], [-0.33, 3.02, 31.21], [-1.41, 4.92, 31.28], [-1.57, 4.95, 29.42], [-0.51, 3.13, 29.25], [-2.13, 6.69, 39.26], [-0.28, 7.61, 39.5], [1.57, 3.92, 37.46], [-2.12, 6.69, 37.36], [-2.13, 6.69, 35.33], [1.56, 3.92, 35.33], [1.31, 4.07, 33.41], [-2.38, 6.76, 33.28], [-2.45, 6.77, 31.16], [1.38, 4.06, 31.31], [1.42, 3.9, 29.39], [-2.3, 6.78, 29.13], [3.41, 4.84, 39.26], [0.64, 1.15, 39.5], [2.49, 6.69, 37.46], [3.42, 4.85, 37.36], [3.41, 4.84, 35.33], [2.48, 6.69, 35.33], [2.26, 6.73, 33.38], [3.21, 4.89, 33.29], [3.29, 4.79, 31.13], [2.37, 6.74, 31.3], [2.25, 6.85, 29.4], [3.21, 4.96, 29.2], [-3.05, 3.92, 39.26], [-1.2, 4.84, 39.5], [0.65, 1.15, 37.46], [-3.04, 3.92, 37.36], [-3.05, 3.92, 35.33], [0.64, 1.15, 35.33], [0.33, 1.25, 33.41], [-3.26, 3.98, 33.29], [-3.28, 3.92, 31.19], [0.43, 1.16, 31.3], [0.44, 1.35, 29.29], [-3.26, 4.04, 29.11], [0.64, 5.77, 39.26], [2.49, 6.69, 39.5], [-0.28, 7.62, 37.46], [0.65, 5.77, 37.36], [0.64, 5.77, 35.33], [-0.28, 7.61, 35.33], [-0.59, 7.65, 33.43], [0.42, 5.86, 33.28], [0.5, 6.0, 31.18], [-0.53, 7.64, 31.28], [-0.33, 7.71, 29.26], [0.47, 5.82, 29.22]], "relaxed_positions_A": [[-2.31, 6.92, 6.58], [-0.32, 2.31, 6.61], [0.32, 6.92, 6.61], [0.0, 0.0, 8.29], [0.0, 4.62, 8.29], [2.31, 4.6, 9.94], [-2.31, 4.63, 9.94], [-2.31, 6.92, 11.56], [-2.31, 2.31, 11.56], [0.0, 2.31, 13.2], [0.0, 6.92, 13.2], [-4.62, 4.62, 14.83], [0.0, 4.62, 14.83], [2.31, 4.62, 16.46], [-2.31, 4.62, 16.46], [-2.31, 6.92, 18.09], [-2.31, 2.31, 18.09], [0.0, 2.31, 19.72], [0.0, 6.92, 19.72], [-4.62, 4.62, 21.35], [0.0, 4.62, 21.35], [2.28, 4.66, 22.98], [-2.28, 4.56, 22.98], [-2.3, 6.91, 24.51], [2.32, 6.92, 24.72], [0.09, 1.95, 26.23], [-0.08, 7.31, 26.23], [-0.03, 4.64, 26.81], [-0.57, 2.93, 39.26], [1.29, 3.86, 39.5], [-1.48, 4.79, 37.45], [-0.56, 2.94, 37.35], [-0.57, 2.94, 35.33], [-1.49, 4.78, 35.33], [-1.6, 4.84, 33.36], [-0.56, 2.97, 33.3], [-0.4, 2.91, 31.21], [-1.51, 4.79, 31.26], [-1.64, 4.75, 29.4], [-0.57, 3.05, 29.18], [-2.41, 6.63, 39.26], [-0.56, 7.55, 39.5], [1.29, 3.86, 37.45], [-2.4, 6.63, 37.35], [-2.41, 6.63, 35.33], [1.28, 3.86, 35.33], [1.36, 4.03, 33.38], [-2.46, 6.68, 33.26], [-2.6, 6.7, 31.17], [1.3, 3.98, 31.28], [1.42, 3.79, 29.37], [-2.4, 6.61, 29.15], [3.13, 4.78, 39.26], [0.36, 1.09, 39.5], [2.21, 6.63, 37.45], [3.14, 4.78, 37.35], [3.13, 4.78, 35.33], [2.2, 6.63, 35.33], [2.21, 6.58, 33.3], [3.19, 4.77, 33.27], [3.23, 4.7, 31.11], [2.32, 6.59, 31.27], [2.21, 6.66, 29.38], [3.12, 4.8, 29.06], [-3.34, 3.86, 39.26], [-1.48, 4.78, 39.5], [0.36, 1.09, 37.45], [-3.33, 3.86, 37.35], [-3.34, 3.86, 35.33], [0.36, 1.09, 35.33], [0.37, 1.14, 33.35], [-3.36, 3.83, 33.28], [-3.38, 3.7, 31.21], [0.36, 1.0, 31.24], [0.22, 1.25, 29.26], [-3.32, 3.91, 29.12], [0.36, 5.7, 39.26], [2.21, 6.63, 39.5], [-0.56, 7.55, 37.45], [0.37, 5.71, 37.35], [0.36, 5.71, 35.33], [-0.57, 7.55, 35.33], [-0.61, 7.42, 33.39], [0.33, 5.69, 33.27], [0.4, 5.88, 31.17], [-0.65, 7.52, 31.25], [-0.36, 7.6, 29.24], [0.38, 5.7, 29.18]], "largest_force_eV_per_A": 0.078}, "notes_on_the_results": {"warnings": ["The Fermi level has reached r²SCAN's own conduction band, whose carriers hold it back, so the barriers are less sure. The edges are read just behind the relaxed atoms.", "Alone, the slab of CdTe has rearranged, moving an atom of Cd by 1.6 Å, much as in the joined cell. Its bare levels are that slab's, and the work is measured against it."]}, "run_times": ["structure search with the learned potential PET-MAD and D3 (88 atoms): 220 s on 16 vCPUs (AMD EPYC).", "r²SCAN+rVV10 potentials and edges of a bulk crystal in our DFT code (2 atoms): 4 s on 16 vCPUs (AMD EPYC).", "HSE06 band edges of a bulk crystal in our DFT code (2 atoms): 9 s on 16 vCPUs (AMD EPYC).", "r²SCAN+rVV10 relaxation of a slab in our DFT code, 6 runs (28 to 88 atoms): 28 to 1,247 s each on 16 vCPUs (AMD EPYC).", "r²SCAN+rVV10 single point of a slab in our DFT code, 5 runs (28 to 88 atoms): 44 to 193 s each on 16 vCPUs (AMD EPYC, Intel Xeon)."]}